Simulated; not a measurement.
{"material": "I-42d CdSiAs₂(101) on Fm-3m PbSe(100)", "family": "junctions of semiconductors and insulators", "design": {"substrate": "PbSe", "film": "CdSiAs2", "fit": 1}, "method": "One abrupt interface between two stoichiometric slabs in vacuum, at 0 K, with the film strained to the substrate. Indices are on the axes of each space group's standard setting. Each crystal was relaxed beforehand in r²SCAN+rVV10 in VASP. The learned potential PET-MAD ranked its faces and endings, and with D3 chose the arrangement, and but for magnetic metals and some other magnets set the film's thinning and inner displacements and each slab's far face, which DFT holds as they are. r²SCAN+rVV10 in our DFT code (PAW, 480 eV, dipole correction) relaxed up to 6 Å on each side of the interface, and the same atoms of each slab alone, for up to three pairs of endings. The values are those of the pair with the highest work of separation less the cost of its two cuts, which is the potential's less what the bare slabs gain in DFT. Band edges are those of the unstrained bulk crystals in HSE06, plus any spin–orbit shift, lined up by the atoms' potentials in each slab's middle, and followed to the interface along any field there. The spin–orbit shifts of PbSe are HSE06's own, on that build. They're how far the whole zone's edges move, against the mean potential, when the coupling is turned on. The spin–orbit shifts of CdSiAs₂ are from r²SCAN in VASP.", "check_against_measurements": {"summary": "The valence offsets were compared with published measurements on 103 pairs, whatever face was measured, and the conduction offsets on 40, many of them derived from measured gaps. They were 0.91 and 0.93 eV off (root mean square). Half of the valence offsets were within 0.38 eV, but 19 missed by over 1 eV, and the worst by 3.9 eV. Sorted afterwards, those with a face that is said to be made neutral by a partly filled plane, or with a warning of a field, did no better than predicting no change, and those with a gap of over 6 eV were about 1.2 eV off. The work and the dipole are unchecked. About a fifth of the library was added after this comparison: most of its magnets, ordered alloys and semimetals, every crystal of over 24 atoms, and those with Pr, Nd or a noble gas.", "properties": {"valence offset": {"bar": "missed, with a mean error in a change of 0.92 eV, against a bar of 0.35 and 1.76 for predicting no change", "least_change_taken_as_resolved": "0.95 eV"}, "conduction offset": {"bar": "missed, with a mean error in a change of 0.70 eV, against a bar of 0.35 and 1.42 for predicting no change", "least_change_taken_as_resolved": "0.95 eV"}}}, "known_limit": "Our DFT code often warns that a k-mesh, which is shifted off Γ, lacks the crystal's symmetry. For 107 bulk crystals with that warning, the HSE06 gaps were within 0.1 eV of VASP's. Its effect on the slabs is untested.", "warnings": ["Nothing tests how far the two crystals would react in time, or whether this interface could be grown. Other faces, endings or oxygen contents can give very different values."], "caution": "Some of these results are doubtful; see the notes after them.", "substrate": {"formula": "PbSe", "space_group": "Fm-3m", "lattice_lengths_A": [6.145, 6.145, 6.145], "face": "(100)", "cells_in_the_ending": 1, "outer_planes_before_relaxing": "PbSe, PbSe at 3.1 Å", "on_the_relaxed_bare_face": "each element's outermost atom lies at a depth of 0.0 Å for Se and 0.1 Å for Pb", "hse06_gap_eV": 0.15, "r2scan_rvv10_gap_without_spin_orbit_coupling_eV": 0.57, "spin_orbit_coupling_included": true, "bare_ionisation_energy_eV": 4.52, "bare_electron_affinity_eV": 4.36}, "film": {"formula": "CdSiAs2", "space_group": "I-42d", "lattice_lengths_A": [5.9, 5.9, 10.918], "face": "(101)", "cells_in_the_ending": 2, "outer_planes_before_relaxing": "Cd, As at 0.6 Å, Cd at 1.3 Å, As₂ at 2.2 Å", "on_the_relaxed_bare_face": "each element's outermost atom lies at a depth of 0.0 Å for As, 0.5 Å for Cd and 2.1 Å for Si", "note": "The lattice lengths are the unstrained crystal's, and the bare levels the strained film's.", "hse06_gap_eV": 1.45, "r2scan_rvv10_gap_without_spin_orbit_coupling_eV": 1.13, "spin_orbit_coupling_included": true, "bare_ionisation_energy_eV": 5.18, "bare_electron_affinity_eV": 3.72}, "fit": "2 cells of CdSiAs₂(101) on 4 of PbSe(100), with [010] along [001], in 75.5 Å² and 144 atoms; the film is strained by +4.2% and −1.0% in the plane and −1.3% along its normal", "values": {"valence_offset_eV": -0.46, "conduction_offset_eV": 0.84, "work_of_separation_J_per_m2": 0.34, "shortest_distance_across_A": 2.75, "interface_dipole_eV": 0.2, "alignment": "straddling (type I), with the lower conduction edge in PbSe and the higher valence edge in PbSe"}, "standard_errors": {}, "definitions": {"valence_offset_eV": "The film's valence edge less the substrate's.", "conduction_offset_eV": "The film's conduction edge less the substrate's.", "work_of_separation_J_per_m2": "The energy to part the interface into two relaxed slabs, with the film still strained.", "shortest_distance_across_A": "The shortest distance between an atom of the substrate and one of the film.", "interface_dipole_eV": "How far joining raises the film's levels against the substrate's, from where a common vacuum level puts them."}, "search": ["the learned potential PET-MAD, with D3's dispersion, relaxed 32 placings, and has a work of separation of 0.37 J/m² for this one", "PbSe ends, before relaxing and in one cell of its face, in PbSe, PbSe at 3.1 Å", "CdSiAs₂(101) is made neutral by a partly filled outer plane, and ends, before relaxing and in 2 cells of its face, in Cd, As at 0.6 Å, Cd at 1.3 Å, As₂ at 2.2 Å"], "other_endings": [], "bonding": "shortest distance across 2.75 Å (Cd–Se, the film's atom first); contacts within 1.17 times their covalent radii and 0.7 Å of both atoms' shortest: Cd–Se 1.3 per nm² at 2.75 Å, As–Pb 1.3 per nm² at 2.91 Å", "structure": {"cell_A": [[4.345, 4.345, 0.0], [-8.69, 8.69, 0.0], [0.0, 0.0, 64.0]], "symbols": "Pb Se Pb Se Pb Se Pb Se Pb Se Pb Se Pb Se Pb Se Pb Se Pb Se Pb Se Pb Se Pb Se Pb Se Pb Se Pb Se Pb Se Pb Se Pb Se Pb Se Pb Se Pb Se Pb Se Pb Se Pb Se Pb Se Pb Se Pb Se Pb Se Pb Se Pb Se Pb Se Cd As Cd As As Si Si As As Si Si As As Cd Cd As As Cd Cd As As Si Si As As Si Si As As Cd Cd As As Cd Cd As As Si Si As As Si Si As As Cd Cd As As Cd Cd As As Si Si As As Si Si As As Cd Cd As As Cd Cd As As Si Si As As Si Si As As Cd As Cd", "substrate_atoms": 64, "positions_from_the_learned_potential_A": [[-2.18, 6.52, 7.17], [-0.0, 8.68, 7.15], [-0.0, 8.69, 10.05], [-2.18, 6.51, 10.06], [-2.17, 6.52, 13.26], [-4.35, 4.35, 13.26], [-4.35, 4.35, 16.33], [-2.17, 6.52, 16.33], [-2.17, 6.52, 19.4], [-4.35, 4.35, 19.4], [-4.35, 4.35, 22.48], [-2.17, 6.52, 22.48], [-2.18, 6.53, 25.73], [-4.34, 4.35, 25.73], [-4.21, 4.33, 28.65], [-2.2, 6.54, 28.65], [-2.18, 10.86, 7.17], [-4.35, 8.68, 7.15], [-4.35, 8.69, 10.05], [-2.18, 10.86, 10.06], [-6.52, 6.52, 13.26], [-4.35, 8.69, 13.26], [-4.35, 8.69, 16.33], [-6.52, 6.52, 16.33], [-6.52, 6.52, 19.4], [-4.35, 8.69, 19.4], [-4.35, 8.69, 22.48], [-6.52, 6.52, 22.48], [-2.19, 10.82, 25.55], [-4.37, 8.7, 25.43], [-4.38, 8.58, 28.49], [-6.51, 6.53, 28.59], [2.17, 2.17, 7.17], [-4.35, 13.03, 7.15], [4.34, 4.34, 10.05], [2.17, 2.17, 10.06], [2.17, 2.17, 13.26], [0.0, 0.0, 13.26], [0.0, 0.0, 16.33], [2.17, 2.17, 16.33], [2.17, 2.17, 19.4], [0.0, 0.0, 19.4], [0.0, 0.0, 22.48], [2.17, 2.17, 22.48], [2.15, 2.2, 25.66], [-4.35, 13.02, 25.73], [-8.63, 8.75, 28.61], [2.11, 2.2, 28.51], [2.17, 6.52, 7.17], [-0.0, 4.34, 7.15], [-0.0, 4.34, 10.05], [2.17, 6.51, 10.06], [-2.17, 2.17, 13.26], [0.0, 4.35, 13.26], [0.0, 4.35, 16.33], [-2.17, 2.17, 16.33], [-2.17, 2.17, 19.4], [0.0, 4.35, 19.4], [0.0, 4.35, 22.48], [-2.17, 2.17, 22.48], [-2.17, 2.18, 25.73], [-0.02, 4.38, 25.75], [0.04, 4.31, 28.71], [-2.15, 2.18, 28.66], [-3.32, 6.23, 56.35], [-3.67, 3.8, 56.85], [-1.34, 3.76, 55.56], [-0.63, 1.24, 55.3], [-2.83, 8.4, 55.15], [-7.25, 9.87, 54.23], [-0.48, 7.95, 54.81], [-0.08, 5.65, 54.15], [-6.47, 7.72, 54.37], [2.16, 5.18, 53.54], [-4.27, 7.43, 53.48], [2.47, 2.86, 53.03], [-4.14, 5.07, 53.03], [-3.65, 11.2, 52.31], [-1.65, 4.7, 52.2], [-1.59, 2.1, 51.6], [-3.74, 8.64, 51.55], [1.01, 2.06, 50.94], [-1.16, 8.58, 50.94], [-7.35, 8.25, 50.1], [-0.83, 6.08, 50.1], [-5.01, 8.08, 49.66], [1.51, 5.91, 49.66], [1.95, 3.67, 49.02], [-4.57, 5.84, 49.02], [-4.51, 11.92, 48.38], [-2.33, 5.41, 48.38], [-4.34, 9.58, 47.94], [-2.17, 3.07, 47.94], [-1.83, 9.26, 47.11], [0.34, 2.74, 47.11], [-8.31, 8.84, 46.46], [-1.79, 6.67, 46.46], [-5.72, 8.79, 45.82], [0.8, 6.61, 45.82], [-5.38, 6.29, 44.98], [1.14, 4.11, 44.98], [-3.05, 6.11, 44.53], [3.47, 3.94, 44.53], [-4.78, 10.39, 43.9], [-2.61, 3.87, 43.9], [-2.54, 9.96, 43.26], [-0.37, 3.44, 43.26], [-2.37, 7.62, 42.82], [-0.2, 1.1, 42.82], [0.13, 7.29, 41.99], [-6.39, 9.46, 41.99], [-6.34, 6.88, 41.34], [0.17, 4.7, 41.34], [-3.75, 6.82, 40.7], [2.77, 4.65, 40.7], [-3.42, 4.32, 39.86], [-5.59, 10.84, 39.86], [-1.08, 4.15, 39.41], [-3.26, 10.67, 39.41], [-2.81, 8.43, 38.78], [-0.64, 1.91, 38.78], [-0.58, 7.99, 38.14], [-7.1, 10.17, 38.14], [-0.41, 5.66, 37.7], [-6.93, 7.83, 37.7], [2.09, 5.33, 36.86], [-4.42, 7.5, 36.86], [-4.34, 4.91, 36.24], [2.11, 2.74, 36.19], [-1.78, 5.02, 35.47], [-3.99, 11.37, 35.62], [-1.46, 2.43, 34.75], [-3.55, 8.89, 34.84], [0.87, 2.16, 34.23], [-1.21, 8.72, 34.3], [-0.95, 6.54, 33.37], [-7.31, 8.59, 33.71], [1.2, 5.8, 33.51], [-5.0, 8.12, 33.14], [1.29, 3.72, 32.45], [-4.59, 5.81, 32.66], [-4.86, 11.81, 32.29], [-4.84, 9.4, 31.22], [-2.33, 9.94, 31.19]], "relaxed_positions_A": [[-2.18, 6.52, 7.17], [-0.0, 8.68, 7.15], [-0.0, 8.69, 10.05], [-2.18, 6.51, 10.06], [-2.17, 6.52, 13.26], [-4.35, 4.35, 13.26], [-4.35, 4.35, 16.33], [-2.17, 6.52, 16.33], [-2.17, 6.52, 19.4], [-4.35, 4.35, 19.4], [-4.35, 4.35, 22.48], [-2.17, 6.52, 22.48], [-2.16, 6.54, 25.69], [-4.33, 4.36, 25.67], [-4.2, 4.34, 28.59], [-2.18, 6.54, 28.65], [-2.18, 10.86, 7.17], [-4.35, 8.68, 7.15], [-4.35, 8.69, 10.05], [-2.18, 10.86, 10.06], [-6.52, 6.52, 13.26], [-4.35, 8.69, 13.26], [-4.35, 8.69, 16.33], [-6.52, 6.52, 16.33], [-6.52, 6.52, 19.4], [-4.35, 8.69, 19.4], [-4.35, 8.69, 22.48], [-6.52, 6.52, 22.48], [-2.18, 10.83, 25.52], [-4.36, 8.7, 25.45], [-4.36, 8.57, 28.46], [-6.51, 6.51, 28.58], [2.17, 2.17, 7.17], [-4.35, 13.03, 7.15], [4.34, 4.34, 10.05], [2.17, 2.17, 10.06], [2.17, 2.17, 13.26], [0.0, 0.0, 13.26], [0.0, 0.0, 16.33], [2.17, 2.17, 16.33], [2.17, 2.17, 19.4], [0.0, 0.0, 19.4], [0.0, 0.0, 22.48], [2.17, 2.17, 22.48], [2.18, 2.19, 25.64], [-4.33, 13.04, 25.69], [-8.63, 8.75, 28.59], [2.14, 2.22, 28.52], [2.17, 6.52, 7.17], [-0.0, 4.34, 7.15], [-0.0, 4.34, 10.05], [2.17, 6.51, 10.06], [-2.17, 2.17, 13.26], [0.0, 4.35, 13.26], [0.0, 4.35, 16.33], [-2.17, 2.17, 16.33], [-2.17, 2.17, 19.4], [0.0, 4.35, 19.4], [0.0, 4.35, 22.48], [-2.17, 2.17, 22.48], [-2.16, 2.17, 25.68], [-0.01, 4.37, 25.68], [0.07, 4.32, 28.63], [-2.15, 2.17, 28.64], [-3.34, 6.24, 56.38], [-3.69, 3.81, 56.87], [-1.35, 3.77, 55.58], [-0.64, 1.25, 55.32], [-2.84, 8.41, 55.18], [-7.27, 9.88, 54.26], [-0.5, 7.96, 54.83], [-0.09, 5.66, 54.17], [-6.48, 7.73, 54.4], [2.15, 5.19, 53.56], [-4.29, 7.45, 53.51], [2.45, 2.87, 53.06], [-4.16, 5.08, 53.05], [-3.67, 11.21, 52.34], [-1.67, 4.72, 52.23], [-1.61, 2.11, 51.63], [-3.76, 8.66, 51.57], [0.99, 2.07, 50.97], [-1.18, 8.59, 50.97], [-7.36, 8.26, 50.13], [-0.84, 6.09, 50.13], [-5.03, 8.09, 49.68], [1.49, 5.92, 49.68], [1.93, 3.68, 49.05], [-4.59, 5.85, 49.05], [-4.52, 11.93, 48.41], [-2.35, 5.42, 48.41], [-4.35, 9.6, 47.97], [-2.18, 3.08, 47.97], [-1.85, 9.27, 47.14], [0.32, 2.75, 47.14], [-8.33, 8.85, 46.49], [-1.81, 6.68, 46.49], [-5.73, 8.8, 45.84], [0.78, 6.63, 45.84], [-5.4, 6.3, 45.0], [1.12, 4.13, 45.0], [-3.06, 6.13, 44.56], [3.45, 3.95, 44.56], [-4.8, 10.4, 43.93], [-2.62, 3.89, 43.93], [-2.56, 9.97, 43.29], [-0.39, 3.45, 43.29], [-2.39, 7.63, 42.85], [-0.22, 1.11, 42.85], [0.11, 7.3, 42.01], [-6.4, 9.48, 42.01], [-6.36, 6.89, 41.36], [0.16, 4.71, 41.36], [-3.77, 6.83, 40.72], [2.75, 4.66, 40.72], [-3.43, 4.33, 39.88], [-5.61, 10.85, 39.88], [-1.1, 4.16, 39.44], [-3.27, 10.68, 39.44], [-2.83, 8.44, 38.81], [-0.66, 1.92, 38.81], [-0.6, 8.01, 38.17], [-7.11, 10.18, 38.17], [-0.43, 5.67, 37.73], [-6.94, 7.84, 37.73], [2.08, 5.34, 36.89], [-4.44, 7.51, 36.89], [-4.37, 4.92, 36.27], [2.1, 2.74, 36.22], [-1.81, 5.02, 35.51], [-3.99, 11.39, 35.63], [-1.44, 2.46, 34.76], [-3.56, 8.9, 34.86], [0.88, 2.13, 34.28], [-1.23, 8.73, 34.32], [-0.95, 6.53, 33.44], [-7.33, 8.58, 33.69], [1.19, 5.76, 33.63], [-5.01, 8.13, 33.15], [1.27, 3.71, 32.51], [-4.6, 5.82, 32.68], [-4.89, 11.76, 32.3], [-4.84, 9.37, 31.22], [-2.32, 9.92, 31.16]], "largest_force_eV_per_A": 0.024}, "notes_on_the_results": {"warnings": ["Spin–orbit coupling may close or invert PbSe's gap, so its edges may be out by a few tenths of an eV.", "CdSiAs₂'s bare levels, and so the dipole, are those of its partly filled plane, and may be far from a real surface's. So may the line-up, where the crystals hardly bond.", "The comparison with measurements had no search of the whole zone, and took every spin–orbit shift from r²SCAN, so it doesn't test how the edges of PbSe are found here."]}, "run_times": ["structure search with the learned potential PET-MAD and D3 (144 atoms): 269 s on 16 vCPUs (Intel Xeon).", "r²SCAN+rVV10 potentials and edges of a bulk crystal in our DFT code, 2 runs (2 to 8 atoms): 4 to 9 s each on 16 vCPUs (AMD EPYC, Intel Xeon).", "HSE06 band edges of a bulk crystal in our DFT code, 2 runs (2 to 8 atoms): 6 to 12 s each on 16 vCPUs (AMD EPYC).", "r²SCAN+rVV10 relaxation of a slab in our DFT code, 3 runs (64 to 144 atoms): 67 to 2,119 s each on 16 vCPUs (AMD EPYC, Intel Xeon).", "r²SCAN+rVV10 single point of a slab in our DFT code, 3 runs (64 to 144 atoms): 26 to 346 s each on 16 vCPUs (AMD EPYC, Intel Xeon).", "HSE06 band edges of PbSe, at listed points and over the zone, in our DFT code (2 atoms): 9 s on 16 vCPUs (Intel Xeon).", "HSE06 band edges of PbSe over the zone, without and with spin–orbit coupling, each started from r²SCAN, in our DFT code (2 atoms): 41 s on 16 vCPUs (Intel Xeon).", "HSE06 band edges of CdSiAs₂, at listed points and over the zone, in our DFT code (8 atoms): 15 s on 16 vCPUs (AMD EPYC)."]}